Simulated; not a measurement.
{"formula": "Pt5AlSn", "space_group": "P4/mmm", "property": "plasma frequency and Fermi velocity", "method": {"name": "r²SCAN", "program": "The DFT code and BoltzTraP2 26.3.1", "known_error": "In our tests on 28 metals, its plasma frequencies missed the measured ones by 13% in the median and were mostly too high, most of all in the magnets Fe and FeSn, at 1.7 and 2.6 times the measured."}, "notes": ["BoltzTraP2 interpolated the bands from 7446 irreducible k-points. The sums over the Fermi surface are at 300 K, without spin–orbit coupling. The plasma frequency is Drude's, unscreened. All electrons are taken to have one mean free path λ, which isn't calculated. Correlations that make electrons heavier are left out."], "structure": {"cell": {"a": 3.93, "c": 7.573}, "sites": [["Pt", "1a", 0, 0, 0], ["Pt", "4i", 0, 0.5, 0.2506], ["Al", "1c", 0.5, 0.5, 0], ["Sn", "1b", 0, 0, 0.5]], "relaxed_in": "r²SCAN", "starting_structure": "a guess, made by putting other elements into a known structure and scaling its cell"}, "values": {"plasma_frequency_eV": 4.36, "rms_fermi_velocity_1e5_m_per_s": 5.31, "resistivity_times_mean_free_path_1e-16_ohm_m2": 16.5, "lowest_plasma_frequency_eV": 4.08, "highest_plasma_frequency_eV": 4.5, "resistivity_times_mean_free_path_along_best_axis_1e-16_ohm_m2": 14.6, "resistivity_times_mean_free_path_along_worst_axis_1e-16_ohm_m2": 22.4}, "ground_state": {"method": "r²SCAN", "program": "dft", "energy_above_hull_meV_per_atom": 44, "magnetic_order": "none"}, "notes_on_the_results": {"notes": ["The plasma frequency is 4.50 eV in the ab plane and 4.08 along c, with a root mean square of 4.36. On their own k-mesh, these sums have 0.43 states per eV and atom at the Fermi level.", "The resistivity times λ is 14.6 × 10⁻¹⁶ Ω m² in the ab plane and 22.4 along c, with a harmonic mean of 16.5."]}, "run_times": {"this_property": ["r²SCAN single point with band energies, 2 runs (7 atoms, 384 k-points): 14 s (bands at 72 k-points) and 15 s (bands at 175 k-points) on 4 vCPUs (AMD EPYC).", "r²SCAN single point with band energies, 14 runs (7 atoms, 384 k-points): from 9 s (bands at 405 k-points) to 19 s (bands at 1,490 k-points) on 16 vCPUs (AMD EPYC), summing to 3.2 min.", "BoltzTraP2, band interpolation and Boltzmann transport, 5 runs (7 atoms, 6 bands): from 7 s (72 irreducible k-points) to 61 s (2,700 irreducible k-points) on 4 vCPUs (AMD EPYC), summing to 1.8 min.", "BoltzTraP2, band interpolation and Boltzmann transport (7 atoms, 6 bands, 7,446 irreducible k-points): 5.1 min on 32 vCPUs (AMD EPYC).", "Together these used 3.7 vCPU-hours."]}}